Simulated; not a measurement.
{"formula": "BaCaZnAs2", "space_group": "Cmc2_1", "property": "band gap", "method": {"name": "HSE06, without phonons or spin–orbit coupling, but for the values that name the coupling", "program": "dft", "known_error": "In our tests on 150 semiconductors to which it gave 1 to 4 eV, HSE06 missed the measured gap by 0.3 eV on average, and was up to about 1 eV too narrow in ionic ones."}, "notes": ["In our tests on 16 gaps under 4 eV, HSE06 with the coupling was 0.2 eV narrower than measured on average, and it can be 1 eV narrower in an ionic crystal.", "Coordinates of k are in the reciprocal axes of the conventional cell."], "values": {"band_gap_eV": 1.05, "gap_type": "indirect", "valence_top_at": "Γ", "conduction_bottom_at": "zone-boundary point k = (0, 1, 0)", "least_direct_gap_eV": 1.22, "least_direct_gap_at": "zone-boundary point k = (0, 1, 0)", "band_gap_with_spin_orbit_eV": 0.98}, "structure": {"cell": {"a": 4.327, "b": 17.239, "c": 7.05}, "sites": [["Ba", "4a", 0, 0.2016, 0], ["Ca", "4a", 0, 0.023, 0.2969], ["Zn", "4a", 0, 0.4111, 0.1373], ["As", "4a", 0, 0.1578, 0.5457], ["As", "4a", 0, 0.4442, 0.5086]], "relaxed_in": "r²SCAN+rVV10", "starting_structure": "a guess, made by putting other elements into another crystal's structure, and relaxing or resizing it with learned potentials"}, "ground_state": {"method": "r²SCAN+rVV10", "program": "dft", "energy_above_hull_meV_per_atom": 0, "band_gap_eV": 0.79, "magnetic_order": "none"}, "notes_on_the_results": {"notes": ["The gap with spin–orbit coupling is HSE06's, less the 0.07 eV that the coupling takes from the gap in r²SCAN on this structure."]}, "run_times": {"this_property": ["HSE06 single point (10 atoms, 80 k-points): 32 s on 16 vCPUs (AMD EPYC).", "r²SCAN single point, 2 runs (10 atoms): 16 s (40 k-points) and 30 s (162 k-points) on 4 vCPUs (AMD EPYC).", "r²SCAN single point with band energies (10 atoms, 120 k-points, bands at 99 k-points): 16 s on 16 vCPUs (AMD EPYC).", "r²SCAN single point with band energies (10 atoms, 120 k-points, bands at 8 k-points): 18 s on 4 vCPUs (AMD EPYC).", "r²SCAN+SOC single point with band energies (10 atoms, 60 k-points, with a search for the band edges over many further k-points): 49 s on 16 vCPUs (AMD EPYC).", "Together these used 30 vCPU-minutes.", "Of these, the runs added for a study of the band edges with spin–orbit coupling (methods run: r²SCAN, r²SCAN+SOC) used 22 vCPU-minutes.", "A calculation may also rest on runs that weren't added for it."]}}